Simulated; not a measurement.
{"material": "Pmn2₁ Cu₂MgSiSe₄(110) on Pmc2₁ AlInN₂(010) [wurtzite (10-10)]", "family": "junctions of semiconductors and insulators", "design": {"substrate": "AlInN2", "film": "Cu2MgSiSe4", "fit": 1}, "method": "One abrupt interface between two stoichiometric slabs in vacuum, at 0 K, with the film strained to the substrate. Indices are on the axes of each space group's standard setting. Each crystal was relaxed beforehand in r²SCAN+rVV10 in VASP. The learned potential PET-MAD ranked its faces and endings, and with D3 chose the arrangement, and but for magnetic metals and some other magnets set the film's thinning and inner displacements and each slab's far face, which DFT holds as they are. r²SCAN+rVV10 in our DFT code (PAW, 480 eV, dipole correction) relaxed up to 6 Å on each side of the interface, and the same atoms of each slab alone, for up to three pairs of endings. The values are those of the pair with the highest work of separation less the cost of its two cuts, which is the potential's less what the bare slabs gain in DFT. Band edges are those of the unstrained bulk crystals in HSE06, plus any spin–orbit shift from r²SCAN in VASP, lined up by the atoms' potentials in each slab's middle, and followed to the interface along any field there.", "check_against_measurements": {"summary": "The valence offsets were compared with published measurements on 103 pairs, whatever face was measured, and the conduction offsets on 40, many of them derived from measured gaps. They were 0.91 and 0.93 eV off (root mean square). Half of the valence offsets were within 0.38 eV, but 19 missed by over 1 eV, and the worst by 3.9 eV. Sorted afterwards, those with a face that is said to be made neutral by a partly filled plane, or with a warning of a field, did no better than predicting no change, and those with a gap of over 6 eV were about 1.2 eV off. The work and the dipole are unchecked. About a fifth of the library was added after this comparison: most of its magnets, ordered alloys and semimetals, every crystal of over 24 atoms, and those with Pr, Nd or a noble gas.", "properties": {"valence offset": {"bar": "missed, with a mean error in a change of 0.92 eV, against a bar of 0.35 and 1.76 for predicting no change", "least_change_taken_as_resolved": "0.95 eV"}, "conduction offset": {"bar": "missed, with a mean error in a change of 0.70 eV, against a bar of 0.35 and 1.42 for predicting no change", "least_change_taken_as_resolved": "0.95 eV"}}}, "warnings": ["Under this face, AlInN₂'s ordered cell has planes with unlike shares of In and Al, where a random alloy's are alike. So its bare levels and the values belong to this ordering and ending, and needn't be the alloy's.", "AlInN₂ is a small ordered cell, which stands for a crystal whose mixed atoms are usually disordered. Its gap and band edges may differ from a random one's by a few tenths of an eV.", "Nothing tests how far the two crystals would react in time, or whether this interface could be grown. Other faces, endings or oxygen contents can give very different values."], "caution": "Some of these results are doubtful; see the notes after them.", "substrate": {"formula": "AlInN2", "space_group": "Pmc2_1", "lattice_lengths_A": [3.288, 5.762, 5.368], "face": "(010)", "cells_in_the_ending": 1, "outer_planes_before_relaxing": "InN, AlN at 1.0 Å, AlN at 2.7 Å", "on_the_relaxed_bare_face": "each element's outermost atom lies at a depth of 0.0 Å for N, 0.1 Å for In and 0.8 Å for Al", "hse06_gap_eV": 2.51, "r2scan_rvv10_gap_without_spin_orbit_coupling_eV": 1.75, "spin_orbit_coupling_included": true, "bare_ionisation_energy_eV": 6.04, "bare_electron_affinity_eV": 3.53}, "film": {"formula": "Cu2MgSiSe4", "space_group": "Pmn2_1", "lattice_lengths_A": [7.916, 6.763, 6.495], "face": "(110)", "cells_in_the_ending": 1, "outer_planes_before_relaxing": "MgSe, CuSe at 0.4 Å, CuSe at 1.3 Å, SiSe at 1.8 Å", "on_the_relaxed_bare_face": "each element's outermost atom lies at a depth of 0.0 Å for Se, 1.0 Å for Cu, 1.0 Å for Mg and 1.7 Å for Si", "note": "The lattice lengths are the unstrained crystal's, and the bare levels the strained film's.", "hse06_gap_eV": 2.12, "r2scan_rvv10_gap_without_spin_orbit_coupling_eV": 1.35, "spin_orbit_coupling_included": true, "bare_ionisation_energy_eV": 5.68, "bare_electron_affinity_eV": 3.57}, "fit": "1 cell of Cu₂MgSiSe₄(110) on 4 of AlInN₂(010), with [001] along [100], in 70.6 Å² and 208 atoms; the film is strained by +3.1% and +1.2% in the plane and −2.2% along its normal", "values": {"valence_offset_eV": 0.5, "conduction_offset_eV": 0.1, "work_of_separation_J_per_m2": 0.86, "shortest_distance_across_A": 1.87, "interface_dipole_eV": 0.14, "alignment": "between types I and II, as the two conduction edges are nearly level"}, "standard_errors": {}, "definitions": {"valence_offset_eV": "The film's valence edge less the substrate's.", "conduction_offset_eV": "The film's conduction edge less the substrate's.", "work_of_separation_J_per_m2": "The energy to part the interface into two relaxed slabs, with the film still strained.", "shortest_distance_across_A": "The shortest distance between an atom of the substrate and one of the film.", "interface_dipole_eV": "How far joining raises the film's levels against the substrate's, from where a common vacuum level puts them."}, "search": ["the learned potential PET-MAD, with D3's dispersion, relaxed 32 placings, and has a work of separation of 1.05 J/m² for this one", "AlInN₂ ends, before relaxing and in one cell of its face, in InN, AlN at 1.0 Å, AlN at 2.7 Å", "Cu₂MgSiSe₄ ends, before relaxing and in one cell of its face, in MgSe, CuSe at 0.4 Å, CuSe at 1.3 Å, SiSe at 1.8 Å", "AlInN₂'s indices are on its ordered cell's axes, and its (010) is the (10-10) face of its parent wurtzite"], "other_endings": [], "bonding": "shortest distance across 1.87 Å (Cu–N, the film's atom first); contacts within 1.17 times their covalent radii and 0.7 Å of both atoms' shortest: Cu–N 1.4 per nm² at 1.87 Å, Se–N 1.4 per nm² at 1.93 Å, Mg–N 1.4 per nm² at 2.01 Å, Cu–In 1.4 per nm² at 2.46 Å, Se–In 2.8 per nm² at 2.66–2.72 Å", "structure": {"cell_A": [[6.576, 0.0, 0.0], [0.0, 10.736, 0.0], [0.0, 0.0, 60.48]], "symbols": "In N Al N N Al N In In N Al N N Al N In In N Al N N Al N In In N Al N N Al N In In N Al N N Al N In In N Al N N Al N In In N Al N N Al N In In N Al N N Al N In In N Al N N Al N In In N Al N N Al N In In N Al N N Al N In In N Al N N Al N In In N Al N N Al N In In N Al N N Al N In In N Al N N Al N In In N Al N N Al N In Mg Se Cu Se Cu Se Si Se Se Si Se Cu Se Cu Se Mg Mg Se Cu Se Cu Se Si Se Se Si Se Cu Se Cu Se Mg Mg Se Cu Se Cu Se Si Se Se Si Se Cu Se Cu Se Mg Mg Se Cu Se Cu Se Si Se Se Si Se Cu Se Cu Se Mg Mg Se Cu Se Cu Se Si Se Se Si Se Cu Se Cu Se Mg", "substrate_atoms": 128, "positions_from_the_learned_potential_A": [[6.57, 5.17, 7.08], [6.58, 3.13, 6.92], [1.64, 2.66, 7.71], [1.64, 0.78, 7.94], [1.64, 3.48, 9.47], [1.64, 5.35, 9.69], [6.58, 0.51, 10.5], [6.58, 2.69, 10.56], [0.0, 5.36, 12.6], [0.0, 3.18, 12.68], [1.64, 2.67, 13.54], [1.64, 0.8, 13.69], [1.64, 3.48, 15.24], [1.64, 5.36, 15.39], [0.0, 0.5, 16.25], [0.0, 2.68, 16.33], [0.0, 5.36, 18.36], [0.0, 3.18, 18.44], [1.64, 2.67, 19.3], [1.64, 0.8, 19.45], [1.64, 3.48, 21.0], [1.64, 5.36, 21.15], [0.0, 0.5, 22.01], [0.0, 2.68, 22.09], [0.01, 5.37, 24.09], [0.0, 3.2, 24.2], [1.65, 2.67, 25.02], [1.63, 0.79, 25.2], [1.66, 3.47, 26.76], [1.61, 5.35, 26.93], [6.57, 0.39, 27.76], [6.56, 2.52, 27.63], [6.57, 10.54, 7.08], [6.58, 8.5, 6.92], [1.64, 8.03, 7.71], [1.64, 6.15, 7.94], [1.64, 8.84, 9.47], [1.64, 10.71, 9.69], [6.58, 5.88, 10.5], [6.58, 8.06, 10.56], [0.0, 10.73, 12.6], [0.0, 8.55, 12.68], [1.64, 8.04, 13.54], [1.64, 6.16, 13.69], [1.64, 8.85, 15.24], [1.64, 10.73, 15.39], [0.0, 5.87, 16.25], [0.0, 8.05, 16.33], [0.0, 10.73, 18.36], [0.0, 8.55, 18.44], [1.64, 8.04, 19.3], [1.64, 6.16, 19.45], [1.64, 8.85, 21.0], [1.64, 10.73, 21.15], [0.0, 5.87, 22.01], [0.0, 8.05, 22.09], [0.0, 10.72, 24.09], [0.01, 8.54, 24.21], [1.66, 8.01, 25.04], [1.66, 6.14, 25.24], [1.65, 8.81, 26.76], [1.66, 10.7, 26.9], [6.56, 5.88, 27.81], [0.01, 8.03, 27.78], [3.29, 5.17, 7.08], [3.29, 3.13, 6.92], [4.93, 2.66, 7.71], [4.93, 0.78, 7.94], [4.93, 3.48, 9.47], [4.93, 5.35, 9.69], [3.29, 0.51, 10.5], [3.29, 2.69, 10.56], [3.29, 5.36, 12.6], [3.29, 3.18, 12.68], [4.93, 2.67, 13.54], [4.93, 0.8, 13.69], [4.93, 3.48, 15.24], [4.93, 5.36, 15.39], [3.29, 0.5, 16.25], [3.29, 2.68, 16.33], [3.29, 5.36, 18.36], [3.29, 3.18, 18.44], [4.93, 2.67, 19.3], [4.93, 0.8, 19.45], [4.93, 3.48, 21.0], [4.93, 5.36, 21.15], [3.29, 0.5, 22.01], [3.29, 2.68, 22.09], [3.28, 5.36, 24.09], [3.29, 3.19, 24.19], [4.92, 2.67, 25.02], [4.95, 0.79, 25.2], [4.9, 3.48, 26.76], [4.97, 5.37, 26.87], [3.29, 0.37, 27.71], [3.28, 2.45, 27.75], [3.29, 10.54, 7.08], [3.29, 8.5, 6.92], [4.93, 8.03, 7.71], [4.93, 6.15, 7.94], [4.93, 8.84, 9.47], [4.93, 10.71, 9.69], [3.29, 5.88, 10.5], [3.29, 8.06, 10.56], [3.29, 10.73, 12.6], [3.29, 8.55, 12.68], [4.93, 8.04, 13.54], [4.93, 6.16, 13.69], [4.93, 8.85, 15.24], [4.93, 10.73, 15.39], [3.29, 5.87, 16.25], [3.29, 8.05, 16.33], [3.29, 10.73, 18.36], [3.29, 8.55, 18.44], [4.93, 8.04, 19.3], [4.93, 6.16, 19.45], [4.93, 8.85, 21.0], [4.93, 10.73, 21.15], [3.29, 5.87, 22.01], [3.29, 8.05, 22.09], [3.29, 0.01, 24.11], [3.29, 8.55, 24.2], [4.93, 8.02, 25.04], [4.93, 6.14, 25.2], [4.94, 8.81, 26.75], [4.93, 10.69, 26.9], [3.3, 5.97, 27.8], [3.29, 8.32, 27.95], [2.47, 0.43, 52.59], [0.17, 10.71, 53.56], [5.93, 1.95, 52.57], [3.7, 2.6, 53.11], [2.48, 7.13, 51.71], [0.28, 7.19, 52.41], [6.13, 9.27, 51.9], [3.8, 9.11, 51.89], [0.55, 3.48, 51.22], [2.87, 3.33, 51.12], [3.75, 5.42, 50.74], [6.2, 5.69, 50.68], [0.35, 10.06, 49.86], [2.79, 10.23, 49.98], [3.51, 1.79, 49.5], [6.14, 1.81, 49.48], [2.87, 6.35, 48.48], [0.26, 6.32, 48.46], [6.07, 8.58, 48.08], [3.66, 8.83, 48.14], [2.8, 2.6, 47.34], [0.39, 2.71, 47.16], [6.14, 4.84, 46.83], [3.83, 4.72, 46.76], [0.54, 9.66, 46.18], [2.85, 9.54, 46.1], [3.68, 0.93, 45.77], [6.09, 1.04, 45.6], [0.37, 5.55, 44.8], [2.79, 5.79, 44.85], [3.55, 8.06, 44.48], [6.15, 8.03, 44.45], [2.87, 1.83, 43.45], [0.26, 1.79, 43.43], [6.07, 4.05, 43.05], [3.66, 4.3, 43.1], [2.8, 8.81, 42.31], [0.39, 8.92, 42.13], [6.14, 0.31, 41.8], [3.83, 0.19, 41.73], [0.54, 5.13, 41.15], [2.85, 5.01, 41.07], [3.68, 7.14, 40.74], [6.09, 7.25, 40.57], [0.37, 1.02, 39.77], [2.79, 1.26, 39.82], [3.55, 3.53, 39.45], [6.15, 3.5, 39.42], [2.87, 8.03, 38.42], [0.26, 7.99, 38.4], [6.07, 10.26, 38.02], [3.66, 10.51, 38.07], [2.8, 4.28, 37.28], [0.39, 4.39, 37.1], [6.14, 6.52, 36.77], [3.83, 6.4, 36.7], [0.54, 0.6, 36.12], [2.85, 0.48, 36.04], [3.68, 2.61, 35.71], [6.09, 2.72, 35.54], [0.37, 7.23, 34.74], [2.79, 7.47, 34.79], [3.54, 9.75, 34.36], [6.15, 9.69, 34.37], [2.82, 3.53, 33.48], [0.23, 3.63, 33.48], [6.12, 5.88, 32.86], [3.69, 5.99, 33.03], [2.8, 10.42, 32.14], [0.39, 10.69, 31.91], [6.15, 2.1, 31.92], [3.86, 1.86, 31.75], [0.57, 7.34, 31.21], [2.8, 6.95, 31.17], [3.82, 8.85, 30.53], [0.06, 10.69, 29.57], [0.51, 3.17, 30.13], [2.85, 3.27, 30.25], [3.58, 5.37, 29.6], [6.23, 5.52, 29.76]], "relaxed_positions_A": [[6.57, 5.17, 7.08], [6.58, 3.13, 6.92], [1.64, 2.66, 7.71], [1.64, 0.78, 7.94], [1.64, 3.48, 9.47], [1.64, 5.35, 9.69], [6.58, 0.51, 10.5], [6.58, 2.69, 10.56], [0.0, 5.36, 12.6], [0.0, 3.18, 12.68], [1.64, 2.67, 13.54], [1.64, 0.8, 13.69], [1.64, 3.48, 15.24], [1.64, 5.36, 15.39], [0.0, 0.5, 16.25], [0.0, 2.68, 16.33], [0.0, 5.36, 18.36], [0.0, 3.18, 18.44], [1.64, 2.67, 19.3], [1.64, 0.8, 19.45], [1.64, 3.48, 21.0], [1.64, 5.36, 21.15], [0.0, 0.5, 22.01], [0.0, 2.68, 22.09], [0.01, 5.36, 24.13], [0.01, 3.19, 24.19], [1.66, 2.67, 25.05], [1.62, 0.79, 25.19], [1.68, 3.45, 26.76], [1.62, 5.31, 26.98], [6.58, 0.41, 27.77], [6.57, 2.56, 27.68], [6.57, 10.54, 7.08], [6.58, 8.5, 6.92], [1.64, 8.03, 7.71], [1.64, 6.15, 7.94], [1.64, 8.84, 9.47], [1.64, 10.71, 9.69], [6.58, 5.88, 10.5], [6.58, 8.06, 10.56], [0.0, 10.73, 12.6], [0.0, 8.55, 12.68], [1.64, 8.04, 13.54], [1.64, 6.16, 13.69], [1.64, 8.85, 15.24], [1.64, 10.73, 15.39], [0.0, 5.87, 16.25], [0.0, 8.05, 16.33], [0.0, 10.73, 18.36], [0.0, 8.55, 18.44], [1.64, 8.04, 19.3], [1.64, 6.16, 19.45], [1.64, 8.85, 21.0], [1.64, 10.73, 21.15], [0.0, 5.87, 22.01], [0.0, 8.05, 22.09], [0.01, 10.71, 24.1], [0.01, 8.51, 24.21], [1.67, 8.0, 25.06], [1.66, 6.13, 25.27], [1.63, 8.82, 26.76], [1.66, 10.72, 26.9], [6.55, 5.85, 27.84], [0.02, 7.98, 27.76], [3.29, 5.17, 7.08], [3.29, 3.13, 6.92], [4.93, 2.66, 7.71], [4.93, 0.78, 7.94], [4.93, 3.48, 9.47], [4.93, 5.35, 9.69], [3.29, 0.51, 10.5], [3.29, 2.69, 10.56], [3.29, 5.36, 12.6], [3.29, 3.18, 12.68], [4.93, 2.67, 13.54], [4.93, 0.8, 13.69], [4.93, 3.48, 15.24], [4.93, 5.36, 15.39], [3.29, 0.5, 16.25], [3.29, 2.68, 16.33], [3.29, 5.36, 18.36], [3.29, 3.18, 18.44], [4.93, 2.67, 19.3], [4.93, 0.8, 19.45], [4.93, 3.48, 21.0], [4.93, 5.36, 21.15], [3.29, 0.5, 22.01], [3.29, 2.68, 22.09], [3.28, 5.34, 24.12], [3.29, 3.18, 24.18], [4.93, 2.67, 25.04], [4.97, 0.79, 25.18], [4.9, 3.47, 26.74], [4.94, 5.33, 26.92], [3.3, 0.31, 27.64], [3.32, 2.46, 27.97], [3.29, 10.54, 7.08], [3.29, 8.5, 6.92], [4.93, 8.03, 7.71], [4.93, 6.15, 7.94], [4.93, 8.84, 9.47], [4.93, 10.71, 9.69], [3.29, 5.88, 10.5], [3.29, 8.06, 10.56], [3.29, 10.73, 12.6], [3.29, 8.55, 12.68], [4.93, 8.04, 13.54], [4.93, 6.16, 13.69], [4.93, 8.85, 15.24], [4.93, 10.73, 15.39], [3.29, 5.87, 16.25], [3.29, 8.05, 16.33], [3.29, 10.73, 18.36], [3.29, 8.55, 18.44], [4.93, 8.04, 19.3], [4.93, 6.16, 19.45], [4.93, 8.85, 21.0], [4.93, 10.73, 21.15], [3.29, 5.87, 22.01], [3.29, 8.05, 22.09], [3.29, 0.01, 24.13], [3.29, 8.55, 24.21], [4.93, 8.01, 25.05], [4.92, 6.14, 25.23], [4.97, 8.81, 26.75], [4.94, 10.71, 26.89], [3.29, 6.02, 27.87], [3.3, 8.45, 27.97], [2.41, 0.66, 52.66], [0.11, 10.94, 53.62], [5.87, 2.18, 52.64], [3.64, 2.83, 53.17], [2.42, 7.36, 51.77], [0.22, 7.42, 52.47], [6.07, 9.49, 51.97], [3.74, 9.34, 51.96], [0.49, 3.71, 51.29], [2.81, 3.56, 51.19], [3.69, 5.65, 50.81], [6.14, 5.92, 50.74], [0.29, 10.29, 49.93], [2.73, 10.46, 50.04], [3.45, 2.02, 49.57], [6.07, 2.04, 49.55], [2.81, 6.58, 48.55], [0.2, 6.54, 48.53], [6.01, 8.81, 48.15], [3.6, 9.06, 48.2], [2.74, 2.83, 47.41], [0.33, 2.94, 47.23], [6.08, 5.07, 46.9], [3.77, 4.95, 46.82], [0.48, 9.89, 46.25], [2.79, 9.77, 46.17], [3.62, 1.16, 45.84], [6.03, 1.27, 45.67], [0.31, 5.78, 44.87], [2.72, 6.02, 44.92], [3.48, 8.29, 44.55], [6.09, 8.25, 44.51], [2.81, 2.05, 43.52], [0.2, 2.02, 43.49], [6.01, 4.28, 43.12], [3.6, 4.53, 43.17], [2.74, 9.04, 42.38], [0.33, 9.15, 42.2], [6.08, 0.54, 41.87], [3.77, 0.42, 41.79], [0.48, 5.36, 41.22], [2.79, 5.24, 41.14], [3.62, 7.37, 40.81], [6.03, 7.47, 40.64], [0.31, 1.25, 39.84], [2.72, 1.49, 39.89], [3.48, 3.76, 39.52], [6.09, 3.72, 39.48], [2.81, 8.26, 38.49], [0.2, 8.22, 38.46], [6.01, 10.48, 38.09], [3.6, 10.74, 38.14], [2.74, 4.51, 37.35], [0.33, 4.62, 37.17], [6.08, 6.75, 36.84], [3.77, 6.62, 36.76], [0.48, 0.83, 36.19], [2.79, 0.71, 36.11], [3.62, 2.84, 35.78], [6.03, 2.94, 35.61], [0.31, 7.45, 34.81], [2.72, 7.7, 34.86], [3.47, 9.97, 34.44], [6.1, 9.92, 34.38], [2.8, 3.84, 33.49], [0.21, 3.84, 33.56], [6.05, 6.1, 32.93], [3.63, 6.28, 33.08], [2.74, 10.66, 32.17], [0.35, 10.88, 31.98], [6.12, 2.31, 32.0], [3.85, 2.06, 32.0], [0.51, 7.48, 31.21], [2.78, 7.17, 31.13], [3.76, 9.12, 30.56], [0.04, 10.76, 29.61], [0.55, 3.24, 30.19], [2.94, 3.29, 30.26], [3.54, 5.46, 29.71], [6.21, 5.56, 29.8]], "largest_force_eV_per_A": 0.039}, "notes_on_the_results": {"warnings": ["The joined cell has rearranged, moving an atom of Cu in Cu₂MgSiSe₄ by 2.0 Å, and another search could end elsewhere.", "The crystals have begun to react or mix, and the values include that. These atoms have lost at least half of their shortest bonds to their own crystal, and are bonded to the other: 1 Cu of Cu₂MgSiSe₄ (from Se to N)."]}, "run_times": ["structure search with the learned potential PET-MAD and D3 (208 atoms): 539 s on 16 vCPUs (AMD EPYC).", "r²SCAN+rVV10 potentials and edges of a bulk crystal in our DFT code, 2 runs (8 to 16 atoms): 5 to 14 s each on 16 vCPUs (AMD EPYC).", "HSE06 band edges of a bulk crystal in our DFT code, 2 runs (8 to 16 atoms): 9 to 12 s each on 16 vCPUs (AMD EPYC, Intel Xeon).", "r²SCAN+rVV10 relaxation of a slab in our DFT code, 3 runs (80 to 208 atoms): 197 to 2,704 s each on 16 vCPUs (Intel Xeon).", "r²SCAN+rVV10 single point of a slab in our DFT code, 3 runs (80 to 208 atoms): 121 to 605 s each on 16 vCPUs (Intel Xeon)."]}